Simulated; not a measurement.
{"film": "amorphous In–Ga–Sn–Zn oxide (In:Ga:Sn:Zn = 2:1:1:2)", "defect": "one H in an oxygen vacancy", "series": "Single H atoms in oxygen vacancies in amorphous In–Ga–Sn–Zn oxide (In:Ga:Sn:Zn = 2:1:1:2), from site to site", "method": "Plane-wave PAW DFT in our DFT code, at the one k-point (¼, ¼, ¼) and at the film's own fixed lattice. r²SCAN found the structures, with the middle of a smooth cutoff at 330 eV in the searches and then at 540 eV. HSE06, DD-PBE0 and HISS are single points at those structures, at 510 eV. DD-PBE0 has 1/ε∞ = 0.259 of exact exchange, by the film's calculated ε∞, and HISS is a double range-separated hybrid. An even number of electrons was relaxed without spin, and then tested for a lower magnetic state in r²SCAN, but in the hybrids only at saddles with a narrow gap. \"HSE06, relaxed\" is no single point, but has each structure converged again in HSE06. At each charge DFT relaxed starting structures about the site, and for a full shell that stayed there a learned potential proposed more. The lowest form at the site was taken, which needn't be the lowest in the cell. Where hops were searched, it then settled, step by step, into any lower minimum that it reaches with its electrons kept, either over less than 0.2 eV or, if that minimum is no hop away, by a way no higher than its lowest hop. Values are for the settled form unless they say otherwise. Only forms with the H on metal were searched, and a hydroxyl beside trapped electrons may lie lower, as one did by 1.1 eV in r²SCAN in a cell of amorphous SnO₂. Further electrons count as the defect's if a metal within 4.2 Å of the H has a good share of them, so their trap may be a new bond beside it. Some starts at −1 moved metals, an O or the H by 1 to 3 Å to make room for one, and how fast such a form arises is unknown. The learned potential followed up only the first round of those starts, and only where that gave a new or lower form. A hop moves an O or H by over 1.5 Å to another site, or changes what an H is bonded to. It keeps any trapped electrons at every minimum and saddle on its way, and in r²SCAN has a barrier back of at least 0.15 eV. Its barrier is r²SCAN's highest saddle over the start, with no zero-point energy or correction for images. Where it has several, those within 0.1 eV of that one were tested too, and some lower ones, as where its prefactor is large. Its rate adds the waiting time over any of them that lengthens the wait by a quarter or more in some method. An untested one may still be the slowest. A rate is along that one way, and counts no time in any minimum but the start. A hop's end may fall further. A single hop may be undone, so these aren't the activation energies of diffusion. Climbing-image nudged elastic bands (NEBs) ran towards the likeliest neighbouring minima. A saddle was sought at each hump, and any that converged was relaxed down both sides, until saddles, or NEBs with no hump, joined the two ends, or a few rounds had run. The lowest hops found are given, with each sort of end in turn. Rates are from harmonic transition-state theory with quantum modes and no thermal expansion, times Skodje and Truhlar's tunnelling factor for a parabolic barrier. A prefactor is one saddle's rate divided by exp(−barrier/kT), so it includes the zero-point energy, which the barrier leaves out. Every method's rate has r²SCAN's prefactor, in which any other mode within 15 cm⁻¹ of zero counts as 15. The modes are the whole cell's, at the lower cutoff. Structures and charges are r²SCAN's. A metal counts as bonded to O and to H within 2.65 and 2.45 Å for In, 2.35 and 2.2 Å for Ga, 2.6 and 2.35 Å for Sn and 2.5 and 2.25 Å for Zn. A bond to O is broken or made if it passes that by 0.15 Å on both sides. Coordinates are in Å from the O, the vacant site, the H or the middle of two H.", "film's_making": "The film is modelled by 6 cubic and periodic cells of 145 atoms, with no surface and no hydrogen of their own. They're fully oxidised (In at +3, Ga at +3, Sn at +4, Zn at +2), so no cation dopes them, and they have no carriers. A learned potential cooled each from a melt, at 30 K/ps from 1,900 to 700 K, at no pressure. Its cations began mixed at random, and cells so small can't show whether they would separate. 1 more of this film's cells was dropped for beginning to crystallise. r²SCAN relaxed the cells to zero pressure, though a cube keeps a shear stress, mostly of 1 to 2 GPa, and aged them: it put a vacancy (neutral, and +2) or a proton at each O, or a hydride beside each metal atom, relaxed, undid that and relaxed again, and kept forms that were over 0.04 eV lower with no O–O or metal–metal bond. A wider search can still find lower ones. A sputtered or ALD film isn't made so, and its structure may differ.", "known_errors": "A random sample of defects was repeated, across some tens of amorphous oxides of In or Sn with various other cations. At the same structures, 55 r²SCAN barriers differed in VASP by 0.04 eV (root mean square; 5% of their mean). Against the RPA at the same structures, 227 barriers differed by 14% of their mean in r²SCAN, 8% in HSE06, 7% in DD-PBE0 and 18% in HISS (root mean squares). On average r²SCAN's were 7% lower, and HISS's 7% higher. The following tests are of the same methods in amorphous In–Ga–Zn oxides, and not in this film. At 34 sites r²SCAN's search was repeated with twice the effort and another seed. Of their 50 lowest barriers, 37 stayed within 0.05 eV. The rest moved by a median of 24%, and three several-fold, mostly as the defect began in another form. At the full cutoff and with opposite finite differences, 12 hops' r²SCAN prefactors moved by 0.08 of a decade (root mean square; 20%), but the harmonic approximation itself wasn't tested. Converged again in cells eight times as large, in r²SCAN at the lower cutoff, 61 barriers moved by 0.10 eV (root mean square; 12% of their mean), and most where the defect rearranges the film widely. Nine more had saddles whose filled level lay over r²SCAN's conduction edge or within 0.3 eV of it, and at least four of those ionised. Even with their electrons kept at the defect, the nine fell by 25% on average (17% in HSE06 at those structures), and two by over 75%.", "lab_check": "Nothing that this method gives for defects in this film has been checked against measurements. Against six measured amorphous oxides with Sn or Mg, HSE06's gaps were on average 31% too narrow, and HISS's and DD-PBE0's 12 and 15% off (root mean squares). What follows is of the same method in oxides of In, Ga and Zn alone. We found no measured barrier or rate that is known to be this defect's, so these values are unchecked. Models of films' anneals and transistors' drift that were built on like calculations have missed their tests against measurements.", "cell": {"atoms": "In20 Ga10 Sn10 Zn20 O85", "side_Å": 12.18, "film's_density_g/cm³": 6.36}, "site": "cell 4, site 74 (In2GaZn), an O that was chosen at random, apart from its cell's others", "charges": [{"charge": "+1", "start": {"vacant_O_site_in_the_perfect_film": {"its_metals_(and_how_many_O_each_has)": "Ga at 1.87 Å (4 O), Zn at 2.11 Å (5 O), In at 2.28 Å (6 O), In at 2.57 Å (6 O)", "Bader_charge_e": -1.29, "electron's_potential_energy_over_the_mean_at_O_eV": 0.26}, "hydrogen_is": "H on metal", "hydrogen": [{"nearest_O_Å": 2.588, "its_metals": "Ga at 1.61 Å (3 O), In at 2.13 Å (5 O)", "Bader_charge_e": -0.45}]}, "search": "36 relaxations at neighbouring places, 26 NEBs and 29 saddles", "ionising": "It can give electrons to the conduction band, as it becomes a hydroxyl. In r²SCAN the lowest such way found has its top 1.44 eV over the start. That is only an upper bound, and has no rate, since the band lies well over its true edge at this k-point.", "hops": [{"hop": "H moves among the metals", "saddles_on_the_way": 1, "H_moves_Å": [2.99], "film's_change": {"furthest_move": "O by 1.75 Å", "move_over_0.5_Å": "4 O, 1 In and 1 Zn", "bonds_broken": "3 In–O, 1 Sn–O and 3 Zn–O", "bonds_made": "2 In–O and 1 Ga–O"}, "saddle": {"its_unstable_mode_moves_most": "H", "hydrogen": [{"nearest_O_Å": 2.406, "its_metals": "In at 1.92 Å (5 O)", "Bader_charge_e": -0.47}], "atoms_within_3.5_Å_of_the_moving_H_xyz": "H 0.00 0.00 0.00; In -1.54 -0.86 -0.76; Zn -0.36 1.97 1.09; Zn 2.04 0.43 1.01; O 0.56 0.64 2.25; Zn 0.18 -1.31 2.07; O 1.31 2.10 -0.41; O -1.56 -1.63 1.20; O -0.89 0.34 -2.48; O -0.06 -2.14 -1.85; In -0.07 2.33 -2.18; O 2.24 -1.49 1.75; O -3.05 0.62 -0.90; O -1.29 3.19 -0.51", "imaginary_wavenumber_cm⁻¹": 242}, "end": {"hydrogen_is": "H on metal", "hydrogen": [{"nearest_O_Å": 2.483, "its_metals": "Zn at 1.64 Å (4 O), In at 1.90 Å (5 O)", "Bader_charge_e": -0.45}]}, "end_over_the_start_eV": {"r²SCAN": 0.38, "HSE06": 0.45, "DD-PBE0": 0.45, "HISS": 0.48, "HSE06, relaxed": 0.43}, "barrier_eV": {"r²SCAN": 0.64, "HSE06": 0.67, "DD-PBE0": 0.68, "HISS": 0.76, "HSE06, relaxed": 0.67}, "barrier's_range_across_methods": {"eV": 0.12, "percent_of_their_mean": 18}, "zero-point_change_eV": -0.08, "rates": {"100 °C": {"prefactor_THz": 530.0, "log10_of_the_rate_per_second": {"r²SCAN": 6.1, "HSE06": 5.6, "DD-PBE0": 5.5, "HISS": 4.5, "HSE06, relaxed": 5.7}, "range_in_decades": 1.7, "H's_rate_over_D's": 1.7}, "250 °C": {"prefactor_THz": 380.0, "log10_of_the_rate_per_second": {"r²SCAN": 8.4, "HSE06": 8.1, "DD-PBE0": 8.0, "HISS": 7.3, "HSE06, relaxed": 8.1}, "range_in_decades": 1.2, "H's_rate_over_D's": 1.5}, "400 °C": {"prefactor_THz": 330.0, "log10_of_the_rate_per_second": {"r²SCAN": 9.7, "HSE06": 9.5, "DD-PBE0": 9.4, "HISS": 8.8, "HSE06, relaxed": 9.5}, "range_in_decades": 0.9, "H's_rate_over_D's": 1.4}}}, {"hop": "from H on metal to a hydroxyl", "saddles_on_the_way": 2, "H_moves_Å": [2.68], "film's_change": {"furthest_move": "O by 1.01 Å", "move_over_0.5_Å": "2 O, 1 Ga and 1 In", "bonds_broken": "1 In–O, 1 Ga–O, 1 Sn–O and 2 Zn–O", "bonds_made": "3 In–O and 1 Ga–O"}, "saddle": {"its_unstable_mode_moves_most": "H", "hydrogen": [{"nearest_O_Å": 1.409, "next_O_Å": 2.66, "between_those_O_Å": 3.21, "nearest_O's_metals": "Sn at 2.14 Å (6 O), In at 2.19 Å (6 O), In at 2.20 Å (6 O)", "its_metals": "Ga at 1.63 Å (3 O)", "Bader_charge_e": 0.02}], "atoms_within_3.5_Å_of_the_moving_H_xyz": "H 0.00 0.00 0.00; O 1.35 -0.37 -0.10; Ga -1.51 -0.59 -0.19; Sn 1.57 -0.52 2.02; O -1.09 -1.78 -1.64; O 0.19 1.01 2.46; O 1.31 2.32 -0.36; In 2.06 0.90 -1.74; O -2.76 0.26 -1.35; O -2.48 -1.56 1.04; O 0.31 0.97 -3.08; Zn 0.09 2.87 1.62; In 2.78 -1.94 -0.70; Zn -1.85 1.15 2.68; In -1.60 1.69 -2.57; O 0.40 -2.00 2.83", "imaginary_wavenumber_cm⁻¹": 1069}, "end": {"hydrogen_is": "a hydroxyl", "hydrogen": [{"nearest_O_Å": 0.982, "next_O_Å": 1.8, "between_those_O_Å": 2.77, "nearest_O's_metals": "In at 2.27 Å (6 O), Sn at 2.29 Å (6 O), In at 2.30 Å (6 O)", "Bader_charge_e": 0.6}], "trapped_electrons": {"of_the_highest_filled_level": "Ga with 3 O has 19% (and gains 0.57 e)"}}, "end_over_the_start_eV": {"r²SCAN": 0.5, "HSE06": 0.6, "DD-PBE0": 0.68, "HISS": 1.05, "HSE06, relaxed": 0.56}, "barrier_eV": {"r²SCAN": 1.12, "HSE06": 1.16, "DD-PBE0": 1.18, "HISS": 1.28, "HSE06, relaxed": 1.15}, "barrier's_range_across_methods": {"eV": 0.16, "percent_of_their_mean": 13}, "zero-point_change_eV": -0.07, "rates": {"100 °C": {"prefactor_THz": 580.0, "log10_of_the_rate_per_second": {"r²SCAN": -0.4, "HSE06": -0.9, "DD-PBE0": -1.1, "HISS": -2.5, "HSE06, relaxed": -0.8}, "range_in_decades": 2.1, "H's_rate_over_D's": 2.9}, "250 °C": {"prefactor_THz": 280.0, "log10_of_the_rate_per_second": {"r²SCAN": 3.6, "HSE06": 3.3, "DD-PBE0": 3.1, "HISS": 2.1, "HSE06, relaxed": 3.4}, "range_in_decades": 1.5, "H's_rate_over_D's": 2.0}, "400 °C": {"prefactor_THz": 200.0, "log10_of_the_rate_per_second": {"r²SCAN": 5.9, "HSE06": 5.6, "DD-PBE0": 5.5, "HISS": 4.7, "HSE06, relaxed": 5.7}, "range_in_decades": 1.2, "H's_rate_over_D's": 1.7}}, "notes": ["At the end, in r²SCAN and HSE06, the highest filled level lies over the conduction edge or within 0.3 eV of it, so in a larger cell the band may take its electrons."]}, {"hop": "from H on metal to a hydroxyl", "saddles_on_the_way": 1, "H_moves_Å": [1.95], "film's_change": {"furthest_move": "In by 0.26 Å"}, "saddle": {"its_unstable_mode_moves_most": "H", "hydrogen": [{"nearest_O_Å": 1.342, "next_O_Å": 2.36, "between_those_O_Å": 2.71, "nearest_O's_metals": "Zn at 2.06 Å (4 O), In at 2.06 Å (5 O), In at 2.16 Å (6 O)", "its_metals": "Ga at 1.95 Å (3 O), In at 2.43 Å (5 O)", "Bader_charge_e": 0.06}], "atoms_within_3.5_Å_of_the_moving_H_xyz": "H 0.00 0.00 0.00; O 1.18 0.64 0.00; Ga -0.74 -1.79 0.17; O 1.13 -2.02 0.50; In -1.53 0.26 -1.87; In 2.00 -0.73 -1.45; O 0.25 -0.61 -2.70; In 0.86 2.66 -0.25; Zn -0.06 1.41 2.56; O -0.54 2.34 -1.87; O 0.15 -0.56 3.06; Zn 2.76 0.83 1.30; O -1.64 -2.43 1.66; O -3.03 1.46 -0.84; O -1.00 -3.10 -1.19; O -0.96 3.23 0.86", "imaginary_wavenumber_cm⁻¹": 1429}, "end": {"hydrogen_is": "a hydroxyl", "hydrogen": [{"nearest_O_Å": 0.981, "next_O_Å": 2.02, "between_those_O_Å": 2.67, "nearest_O's_metals": "Zn at 2.04 Å (4 O), In at 2.10 Å (5 O), In at 2.19 Å (6 O)", "Bader_charge_e": 0.59}], "trapped_electrons": {"of_the_highest_filled_level": "Ga with 3 O has 20% (and gains 0.66 e), In with 5 O has 11% (and gains 0.33 e)", "closest_of_those_metals": "Ga–In at 2.87 Å, against 3.24 in the perfect film"}}, "end_over_the_start_eV": {"r²SCAN": 0.69, "HSE06": 0.71, "DD-PBE0": 0.74, "HISS": 1.0, "HSE06, relaxed": 0.69}, "barrier_eV": {"r²SCAN": 1.23, "HSE06": 1.29, "DD-PBE0": 1.31, "HISS": 1.57, "HSE06, relaxed": 1.28}, "barrier's_range_across_methods": {"eV": 0.34, "percent_of_their_mean": 26}, "zero-point_change_eV": -0.1, "rates": {"100 °C": {"prefactor_THz": 1500.0, "log10_of_the_rate_per_second": {"r²SCAN": -1.4, "HSE06": -2.2, "DD-PBE0": -2.5, "HISS": -6.1, "HSE06, relaxed": -2.1}, "range_in_decades": 4.6, "H's_rate_over_D's": 5.8}, "250 °C": {"prefactor_THz": 300.0, "log10_of_the_rate_per_second": {"r²SCAN": 2.6, "HSE06": 2.1, "DD-PBE0": 1.8, "HISS": -0.7, "HSE06, relaxed": 2.1}, "range_in_decades": 3.3, "H's_rate_over_D's": 2.6}, "400 °C": {"prefactor_THz": 170.0, "log10_of_the_rate_per_second": {"r²SCAN": 5.0, "HSE06": 4.6, "DD-PBE0": 4.4, "HISS": 2.5, "HSE06, relaxed": 4.6}, "range_in_decades": 2.6, "H's_rate_over_D's": 2.0}}}]}], "note_on_the_runs": "A run of rough relaxations has up to four, with the time of all and the steps of the longest.", "run_times": ["rough r²SCAN relaxations of a search, in our DFT code, 9 runs (145 atoms): 515 to 1,872 s each on 4 vCPUs (AMD EPYC, Intel Xeon).", "rough r²SCAN bands, with their saddles and descents, in our DFT code, 26 runs (145 atoms): 250 to 6,904 s each on 4 vCPUs (AMD EPYC, Intel Xeon).", "r²SCAN saddle search and single point, in our DFT code, 4 runs (145 atoms): 210 to 1,325 s each on 8 vCPUs (AMD EPYC, Intel Xeon).", "single points in HSE06, DD-PBE0, HISS, with the search for lower states, in our DFT code, 6 runs (145 atoms): 43 to 126 s each on one H100.", "HSE06 saddle search and single point, in our DFT code, 3 runs (145 atoms): 34 to 37 s each on one H100.", "r²SCAN relaxation and single point, in our DFT code, 3 runs (145 atoms): 271 to 806 s each on 8 vCPUs (Intel Xeon).", "HSE06 relaxation and single point, in our DFT code, 3 runs (145 atoms): 26 to 30 s each on one H100.", "the whole cell's rough r²SCAN force constants, by finite differences, in our DFT code, 4 runs (145 atoms): 137 to 197 s each on one H100."]}